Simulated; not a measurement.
{"formula": "Sc8Ni2Pt", "space_group": "C2/m", "property": "plasma frequency and Fermi velocity", "method": {"name": "r²SCAN", "program": "The DFT code and BoltzTraP2 26.3.1", "known_error": "In our tests on 28 metals, its plasma frequencies missed the measured ones by 13% in the median and were mostly too high, most of all in the magnets Fe and FeSn, at 1.7 and 2.6 times the measured."}, "notes": ["BoltzTraP2 interpolated the bands from 761 irreducible k-points. The sums over the Fermi surface are at 300 K, without spin–orbit coupling. The plasma frequency is Drude's, unscreened. All electrons are taken to have one mean free path λ, which isn't calculated. Correlations that make electrons heavier are left out.", "These are the figures of the magnetic order that is given, and can change much with that order."], "caution": "The crystal's structure or ground state is in some doubt; see the notes after the results.", "values": {"plasma_frequency_eV": 1.64, "rms_fermi_velocity_1e5_m_per_s": 1.75, "resistivity_times_mean_free_path_1e-16_ohm_m2": 34.4, "lowest_plasma_frequency_eV": 1.19, "highest_plasma_frequency_eV": 1.98, "resistivity_times_mean_free_path_along_best_axis_1e-16_ohm_m2": 23.9, "resistivity_times_mean_free_path_along_worst_axis_1e-16_ohm_m2": 61.7, "spin_polarisation_of_current_percent": 23}, "structure": {"cell": {"a": 15.783, "b": 4.68, "c": 6.268, "beta": 108.96}, "sites": [["Sc", "4i", 0.0974, 0, 0.4583], ["Sc", "4i", 0.1736, 0, 0.9762], ["Sc", "4i", 0.3036, 0, 0.6872], ["Sc", "4i", 0.4663, 0, 0.2152], ["Ni", "4i", 0.3177, 0, 0.3006], ["Pt", "2a", 0, 0, 0]], "relaxed_in": "r²SCAN", "starting_structure": "a guess, made by putting other elements into another crystal's structure, and relaxing or resizing it with learned potentials"}, "ground_state": {"method": "r²SCAN", "program": "dft", "energy_above_hull_meV_per_atom": 2, "magnetic_order": "ferromagnetic", "kind_of_order_is_decided_in_this_method": false}, "notes_on_the_results": {"notes": ["The plasma frequency is 1.98 eV along b, 1.66 along c and 1.19 normal to the bc plane, with a root mean square of 1.64.", "The resistivity times λ is 23.9 × 10⁻¹⁶ Ω m² along b, 34.2 at 2° from c and 61.7 at 2° from the normal to the bc plane, with a harmonic mean of 34.4.", "The mean plasma frequency is 1.29 eV for the majority spin and 1.02 eV for the minority spin, which add in squares. In these sums the two spins have 0.39 and 0.28 states per eV and atom, with root-mean-square velocities of 1.80 and 1.68 × 10⁵ m/s. With one relaxation time, the current's spin polarisation is 23%, in favour of the majority spin.", "The remaining notes are on the crystal's structure and ground state.", "The magnetic order is undecided, since the lowest states are too close to rank with confidence. DFT often gives a metal weak moments that the real one lacks, so this one's may not be real."]}, "run_times": {"this_property": ["r²SCAN single point with band energies, 6 runs (11 atoms, 432 k-points, spin-polarised): from 48 s (bands at 104 k-points) to 71 s (bands at 304 k-points) on 16 vCPUs (AMD EPYC), summing to 6.0 min.", "BoltzTraP2, band interpolation and Boltzmann transport, 3 runs (11 atoms, 14 bands): from 5 s (104 irreducible k-points) to 6 s (761 irreducible k-points) on 4 vCPUs (AMD EPYC), summing to 16 s.", "Together these used 98 vCPU-minutes."]}}